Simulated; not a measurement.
{"title": "Ordered monolayers of R–NH₂ (R = butyl) on bare Cu(111)", "method": "Plane-wave PAW DFT in VASP 6.6.1, at 0 K with no vibrations. rev-vdW-DF2 relaxed the structures, and r²SCAN+rVV10, optB88-vdW and BEEF-vdW are single points on those. The three vdW-DFs use VASP's recommended PAW datasets at 500 eV, and r²SCAN+rVV10 harder ones at 600 eV. The single points have real-space projectors, a dipole correction and on a metal a finer mesh of k-points than the relaxations. Smearing is Gaussian, of 0.15 eV on a metal and otherwise 0.03, and energies are extrapolated to none. At each density, rigid molecules with extended chains were packed from random starts, the learned potential PET-MAD-S with D3 relaxed and varied the best of those, and DFT relaxed the lowest few. The free molecule is the lowest of up to four conformers, with its chain extended.", "known_errors": "This kind of calculation missed our marks against measured monolayers, each of which was compared at its measured density, or else at the one with the lowest energy per molecule. For 33 layers the change of work function was off by 0.5 to 0.6 eV (69 to 87%, by the functional), mostly too negative, which is about as poor as guessing one value. Only 8 of those were measured from a clean face, and there rev-vdW-DF2 was off by 0.4 eV (56%). The tilts of 22 were off by 23° (109%), mostly too large. The thicknesses of 13 were off by 18%, and the densities of 18 by 19%, both mostly too small. The energies are unchecked. A second, harder search of 55 random layers found a packing over 0.1 eV lower for 3 of them, by up to 0.3 eV (16%). It moved their changes of work function, which depend strongly on the packing, by about 0.14 eV (12%) on average, and by up to 1.6 eV. Finer k-points moved 16 layers' energies by at most 0.02 eV (0.3% on average). The layer is a perfect crystal with at most three molecules in its cell, on a flat face. So small a cell can space the heads unevenly, which overstates a layer's crowding. A real layer has disordered chains, domains and pinholes, and may rebuild the face, as thiolates do on Cu, Ag and Au by binding adatoms. The search started from the stated form of the head, with acidic protons free to move, so another form may be lower. No barrier to forming the layer, or to its falling apart, was calculated. The energies leave out the entropy that a gas loses on binding, and any solvent, so they don't by themselves say which density forms. ", "face": {"name": "bare Cu(111)", "made": "The slab was cut from the bulk crystal, with 4 atomic layers. The lowest 2 are held at the bulk's places. It keeps the lattice constants of r²SCAN+rVV10, and was relaxed again in each layer's own cell."}, "molecule": {"formula": "C₄H₁₁N", "smiles": "NCCCC", "R": "butyl"}, "equation": "R–NH₂ → RNH₂*", "notation": "* marks what is on the face, and a negative energy is downhill from the clean face and the gas. A tilt is from the face's normal, and the thickness runs from the clean face's highest atom to each molecule's highest, both other than H, and is averaged over the cell's molecules. The change of work function is that of the vacuum level over the face, against that under the slab.", "layers": [{"molecules_per_nm²": 5.21, "area_per_molecule_Å²": 19.2, "molecules_in_the_cell": 2, "k_points": "5×10", "energy_of_the_equation_per_molecule_eV": {"rev-vdW-DF2": -0.85, "r²SCAN+rVV10": -0.93, "optB88-vdW": -1.01, "BEEF-vdW": -0.57}, "energy_per_area_in_rev-vdW-DF2_eV_per_nm²": -4.4, "change_of_work_function_eV": {"rev-vdW-DF2": -2.09, "r²SCAN+rVV10": -2.15, "optB88-vdW": -2.04, "BEEF-vdW": -2.0}, "work_function_of_the_clean_slab_eV": {"rev-vdW-DF2": 5.07, "r²SCAN+rVV10": 4.95, "optB88-vdW": 5.08, "BEEF-vdW": 4.99}, "tilt_of_each_tail_degrees": [4, 15], "thickness_Å": 7.2, "gauche_bonds_within_the_cell's_tails": 0, "each_molecule's_bonds_to_the_face_Å": ["none", "N–Cu 2.15"], "packings_relaxed_with_the_potential": 80, "DFT's_other_packings_above_it_eV_per_molecule": [0.06, 0.07], "notes_on_the_results": {"doubts": ["Not every molecule has a bond to the face, going by distances."]}}, {"molecules_per_nm²": 4.55, "area_per_molecule_Å²": 22.0, "molecules_in_the_cell": 1, "k_points": "9×9", "energy_of_the_equation_per_molecule_eV": {"rev-vdW-DF2": -0.84, "r²SCAN+rVV10": -0.96, "optB88-vdW": -0.97, "BEEF-vdW": -0.54}, "energy_per_area_in_rev-vdW-DF2_eV_per_nm²": -3.8, "change_of_work_function_eV": {"rev-vdW-DF2": -2.8, "r²SCAN+rVV10": -2.9, "optB88-vdW": -2.83, "BEEF-vdW": -2.72}, "work_function_of_the_clean_slab_eV": {"rev-vdW-DF2": 5.07, "r²SCAN+rVV10": 4.96, "optB88-vdW": 5.1, "BEEF-vdW": 4.98}, "tilt_of_each_tail_degrees": [26], "thickness_Å": 6.7, "gauche_bonds_within_the_cell's_tails": 0, "each_molecule's_bonds_to_the_face_Å": ["N–Cu 2.18"], "packings_relaxed_with_the_potential": 61, "DFT's_other_packings_above_it_eV_per_molecule": [0.02, 0.06]}, {"molecules_per_nm²": 3.64, "area_per_molecule_Å²": 27.4, "molecules_in_the_cell": 1, "k_points": "7×10", "energy_of_the_equation_per_molecule_eV": {"rev-vdW-DF2": -0.87, "r²SCAN+rVV10": -1.04, "optB88-vdW": -1.01, "BEEF-vdW": -0.45}, "energy_per_area_in_rev-vdW-DF2_eV_per_nm²": -3.2, "change_of_work_function_eV": {"rev-vdW-DF2": -2.41, "r²SCAN+rVV10": -2.49, "optB88-vdW": -2.37, "BEEF-vdW": -2.35}, "work_function_of_the_clean_slab_eV": {"rev-vdW-DF2": 5.07, "r²SCAN+rVV10": 4.95, "optB88-vdW": 5.08, "BEEF-vdW": 4.98}, "tilt_of_each_tail_degrees": [60], "thickness_Å": 5.0, "gauche_bonds_within_the_cell's_tails": 0, "each_molecule's_bonds_to_the_face_Å": ["N–Cu 2.19"], "packings_relaxed_with_the_potential": 60, "DFT's_other_packings_above_it_eV_per_molecule": [0.03, 0.05]}], "between_the_densities": {"molecules_per_nm²_with_the_lowest_energy_per_molecule": {"rev-vdW-DF2": 3.64, "r²SCAN+rVV10": 3.64, "optB88-vdW": 3.64, "BEEF-vdW": 5.21}, "one_density_is_within_0.05_eV_of_the_lowest_in_every_method": false, "energy_of_each_added_molecule_eV": {"from 3.64 to 4.55 per nm²": {"rev-vdW-DF2": -0.7, "r²SCAN+rVV10": -0.6, "optB88-vdW": -0.8, "BEEF-vdW": -0.9}, "from 4.55 to 5.21 per nm²": {"rev-vdW-DF2": -0.9, "r²SCAN+rVV10": -0.8, "optB88-vdW": -1.2, "BEEF-vdW": -0.8}}, "note": "An added molecule's energy is a small difference between two layers, which magnifies their errors several times."}, "structure_of_one_layer": {"molecules_per_nm²": 4.55, "cell_Å": [[5.035, 0.0, 0.0], [2.518, 4.36, 0.0], [0.0, 0.0, 30.0]], "atoms_Å": ["Cu 3.78 3.63 1.00 held", "Cu 5.04 2.91 3.06 held", "Cu 6.28 2.17 5.13", "Cu 2.52 1.45 7.14", "Cu 2.52 1.45 1.00 held", "Cu 3.78 0.73 3.06 held", "Cu 5.03 0.02 5.13", "Cu 3.78 3.63 7.16", "Cu 6.29 3.63 1.00 held", "Cu 2.52 2.91 3.06 held", "Cu 3.79 2.17 5.13", "Cu 5.04 1.46 7.37", "Cu 5.04 1.45 1.00 held", "Cu 1.26 0.73 3.06 held", "Cu 2.52 -0.00 5.10", "Cu 6.29 3.63 7.16", "N 2.35 5.71 9.54", "C 3.58 5.50 10.32", "C 3.39 5.11 11.78", "C 4.72 4.81 12.47", "C 4.58 4.35 13.91", "H 1.84 6.55 9.84", "H 1.71 4.91 9.63", "H 4.19 6.41 10.23", "H 4.15 4.71 9.79", "H 2.86 5.91 12.33", "H 2.74 4.21 11.84", "H 5.36 5.71 12.42", "H 5.26 4.04 11.88", "H 4.08 5.12 14.53", "H 3.96 3.44 13.98", "H 5.55 4.13 14.37"]}, "run_times": ["rev-vdW-DF2 relaxation of a molecule in VASP, with the learned potential PET-MAD-S choosing the steps, 2 runs (16 atoms): 189 to 276 s each on 32 vCPUs (AMD EPYC).", "single points of a molecule in VASP, in rev-vdW-DF2, optB88-vdW, BEEF-vdW (16 atoms): 224 s on 32 vCPUs (AMD EPYC).", "single points of a molecule in VASP, in r²SCAN+rVV10 (16 atoms): 197 s on 32 vCPUs (Intel Xeon).", "search over packings with the learned potential PET-MAD-S and D3 (60 atoms): 252 s on 32 vCPUs (AMD EPYC).", "rev-vdW-DF2 relaxation in VASP, with the learned potential PET-MAD-S choosing the steps, 3 runs (60 atoms): 1,212 to 1,453 s each on 32 vCPUs (AMD EPYC, Intel Xeon).", "rev-vdW-DF2 relaxation in VASP, with the learned potential PET-MAD-S choosing the steps, 13 runs (16 to 36 atoms): 489 to 1,103 s each on 16 vCPUs (AMD EPYC, Intel Xeon).", "single points in VASP, in rev-vdW-DF2, optB88-vdW, BEEF-vdW (60 atoms): 2,098 s on 32 vCPUs (AMD EPYC).", "single points in VASP, in r²SCAN+rVV10, 6 runs (16 to 60 atoms): 929 to 2,018 s each on 32 vCPUs (AMD EPYC, Intel Xeon).", "single points in VASP, in rev-vdW-DF2, with spin (60 atoms): 683 s on 32 vCPUs (AMD EPYC).", "single points in VASP, in rev-vdW-DF2, optB88-vdW, BEEF-vdW, 7 runs (16 to 36 atoms): 885 to 2,627 s each on 16 vCPUs (AMD EPYC, Intel Xeon).", "search over packings with the learned potential PET-MAD-S and D3, 2 runs (32 to 36 atoms): 124 to 163 s each on 16 vCPUs (Intel Xeon).", "single points in VASP, in rev-vdW-DF2, with spin, 2 runs (32 to 36 atoms): 602 to 623 s each on 16 vCPUs (AMD EPYC)."]}